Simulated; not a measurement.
{"material": "Pm-3m NiAl(110) on F-43m GaP(110)", "family": "metals on semiconductors and insulators", "design": {"substrate": "GaP", "film": "NiAl", "fit": 1}, "method": "One abrupt interface between two stoichiometric slabs in vacuum, at 0 K, with the film strained to the substrate. Indices are on the axes of each space group's standard setting. Each crystal was relaxed beforehand in r²SCAN+rVV10 in VASP. The learned potential PET-MAD ranked its faces and endings, and with D3 chose the arrangement, and but for magnetic metals and some other magnets set the film's thinning and inner displacements and each slab's far face, which DFT holds as they are. r²SCAN+rVV10 in our DFT code (PAW, 480 eV, dipole correction) relaxed up to 6 Å on each side of the interface, and the same atoms of each slab alone, for up to three pairs of endings. The values are those of the pair with the highest work of separation less the cost of its two cuts, which is the potential's less what the bare slabs gain in DFT. Band edges are those of the unstrained bulk crystals in HSE06, plus any spin–orbit shift from r²SCAN in VASP, lined up by the atoms' potentials in each slab's middle, and followed to the interface along any field there.", "check_against_measurements": {"summary": "The barriers were compared with published measurements on 249 pairs, whatever face was measured and with a pair's two barriers related by its measured gap, and were 0.45 eV off for electrons and 0.53 for holes (root mean square), with the largest misses on wide gaps. Their differences between two substrates under one metal beat predicting none, though for electrons only narrowly without the gaps of over 5 eV, but those between two metals on one substrate didn't: they were 0.44 eV off against 0.38, though 70% of those measured at 0.2 eV or more had the right sign. The works were compared with those of 62 pairs, mostly from liquid drops on ceramics or glass and then raised by 28% (the median by which the solid metals' calculated surface energies exceed their liquids' measured surface tensions), and were 0.76 J/m² too high on average, most of all on nitrides, SiC and diamond, and their differences were worse than predicting none (1.04 against 0.54 J/m²). The dipole is unchecked. Where two metals' barriers were calculated to differ by 0.65 eV or more, the measured difference was typically a third of that, so a ranking of metals is the calculation's, and may not hold in real contacts. The 25 electron barriers that were calculated at 0.6 eV or less, with 1.5 eV or more for holes, were 0.5 eV too low on average. About a fifth of the library was added after this comparison: most of its magnets, ordered alloys and semimetals, every crystal of over 24 atoms, and those with Pr, Nd or a noble gas. Eleven electron barriers with those metals, seven of them Cr's, were then 0.77 eV off, or 0.43 without Cr on BN, which was 2.2 eV too low. Three more were stopped unfinished.", "properties": {"electron barrier": {"bar": "missed, with an error in a change of substrate of 0.63 eV, against a bar of 0.40 and 1.31 for predicting no change", "least_change_taken_as_resolved": "0.65 eV"}, "hole barrier": {"bar": "missed, with an error in a change of substrate of 0.80 eV, against a bar of 0.40 and 1.71 for predicting no change", "least_change_taken_as_resolved": "0.8 eV"}}, "failed": {"a barrier's change between two metals on one substrate": "an error of 0.44 eV, against a bar of 0.40 and 0.38 for predicting no change", "work of separation": "an error in a change of 1.04 J/m², against a bar of 0.45 and 0.54 for predicting no change"}}, "known_limit": "Against measurements of liquid metals on crystals with a gap, this method's works of separation did worse than predicting no change. They are those of ideal, clean faces, and can be many times the measured ones, above all on diamond, SiC and nitrides. Our DFT code often warns that a k-mesh, which is shifted off Γ, lacks the crystal's symmetry. For 107 bulk crystals with that warning, the HSE06 gaps were within 0.1 eV of VASP's. Its effect on the slabs is untested.", "warnings": ["Nothing tests how far the two crystals would react in time, or whether this interface could be grown. Other faces, endings or oxygen contents can give very different values."], "substrate": {"formula": "GaP", "space_group": "F-43m", "lattice_lengths_A": [5.434, 5.434, 5.434], "face": "(110)", "cells_in_the_ending": 1, "outer_planes_before_relaxing": "GaP, GaP at 1.9 Å", "on_the_relaxed_bare_face": "each element's outermost atom lies at a depth of 0.0 Å for P and 0.6 Å for Ga", "hse06_gap_eV": 2.21, "r2scan_rvv10_gap_without_spin_orbit_coupling_eV": 1.79, "spin_orbit_coupling_included": true, "bare_ionisation_energy_eV": 5.75, "bare_electron_affinity_eV": 3.54}, "film": {"formula": "NiAl", "space_group": "Pm-3m", "lattice_lengths_A": [2.857, 2.857, 2.857], "face": "(110)", "cells_in_the_ending": 1, "outer_planes_before_relaxing": "NiAl, NiAl at 2.0 Å", "on_the_relaxed_bare_face": "each element's outermost atom lies at a depth of 0.0 Å for Al and 0.3 Å for Ni", "note": "The lattice lengths are the unstrained crystal's, and the bare levels the strained film's.", "bare_work_function_eV": 4.75}, "fit": "2 cells of NiAl(110) on 1 of GaP(110), with [1-10] along [1-10], in 20.9 Å² and 44 atoms; the film is strained by −4.9% and −4.9% in the plane and +2.8% along its normal", "values": {"electron_barrier_eV": 0.91, "hole_barrier_eV": 1.3, "work_of_separation_J_per_m2": 1.52, "shortest_distance_across_A": 2.22, "interface_dipole_eV": 0.3}, "standard_errors": {}, "definitions": {"electron_barrier_eV": "The substrate's conduction edge less the Fermi level.", "hole_barrier_eV": "The Fermi level less the substrate's valence edge.", "work_of_separation_J_per_m2": "The energy to part the interface into two relaxed slabs, with the film still strained.", "shortest_distance_across_A": "The shortest distance between an atom of the substrate and one of the film.", "interface_dipole_eV": "How far joining raises the film's levels against the substrate's, from where a common vacuum level puts them."}, "search": ["the learned potential PET-MAD, with D3's dispersion, relaxed 32 placings, and has a work of separation of 1.56 J/m² for this one", "GaP ends, before relaxing and in one cell of its face, in GaP, GaP at 1.9 Å", "NiAl ends, before relaxing and in one cell of its face, in NiAl, NiAl at 2.0 Å"], "other_endings": [], "bonding": "shortest distance across 2.22 Å (Ni–P, the film's atom first); contacts within 1.17 times their covalent radii and 0.7 Å of both atoms' shortest: Ni–P 9.6 per nm² at 2.22–2.23 Å, Ni–Ga 9.6 per nm² at 2.56 Å, Al–Ga 9.6 per nm² at 2.71–2.74 Å", "structure": {"cell_A": [[3.843, 0.0, 0.0], [0.0, 5.434, 0.0], [0.0, 0.0, 43.2]], "symbols": "Ga P Ga P Ga P Ga P Ga P Ga P Ga P Ga P Ga P Ga P Ni Al Ni Al Ni Al Ni Al Ni Al Ni Al Ni Al Ni Al Ni Al Ni Al Ni Al Ni Al", "substrate_atoms": 20, "positions_from_the_learned_potential_A": [[1.92, 2.34, 7.14], [3.84, 1.2, 6.54], [3.84, 0.0, 8.59], [1.92, 4.08, 8.67], [1.92, 2.7, 10.6], [3.84, 1.34, 10.56], [0.0, 0.0, 12.5], [1.92, 4.08, 12.5], [1.92, 2.72, 14.42], [0.0, 1.36, 14.42], [0.0, 0.0, 16.34], [1.92, 4.08, 16.34], [1.92, 2.72, 18.26], [0.0, 1.36, 18.26], [3.84, 5.43, 20.15], [1.92, 4.08, 20.2], [1.9, 2.71, 22.1], [3.83, 1.36, 22.06], [0.02, 5.42, 23.9], [1.99, 3.9, 24.14], [3.79, 0.12, 36.44], [1.87, 1.48, 36.66], [1.88, 0.11, 34.44], [3.8, 1.47, 34.47], [3.8, 0.12, 32.4], [1.88, 1.47, 32.39], [1.89, 0.12, 30.31], [3.8, 1.49, 30.36], [3.82, 0.13, 28.41], [1.9, 1.45, 28.14], [1.87, 0.17, 25.65], [3.81, 1.5, 26.15], [3.79, 2.83, 36.44], [1.87, 4.19, 36.66], [1.88, 2.83, 34.44], [3.8, 4.19, 34.47], [3.8, 2.83, 32.4], [1.88, 4.19, 32.39], [1.88, 2.83, 30.31], [3.8, 4.18, 30.35], [3.82, 2.82, 28.24], [1.9, 4.21, 28.25], [1.9, 2.9, 26.14], [3.81, 4.28, 26.35]], "relaxed_positions_A": [[1.92, 2.34, 7.14], [3.84, 1.2, 6.54], [3.84, 0.0, 8.59], [1.92, 4.08, 8.67], [1.92, 2.7, 10.6], [3.84, 1.34, 10.56], [0.0, 0.0, 12.5], [1.92, 4.08, 12.5], [1.92, 2.72, 14.42], [0.0, 1.36, 14.42], [0.0, 0.0, 16.34], [1.92, 4.08, 16.34], [1.92, 2.72, 18.26], [0.0, 1.36, 18.26], [3.84, 5.43, 20.17], [1.92, 4.08, 20.19], [1.91, 2.71, 22.1], [3.83, 1.37, 22.07], [-0.02, 5.44, 23.94], [1.91, 3.91, 24.14], [3.82, 0.1, 36.52], [1.89, 1.46, 36.74], [1.9, 0.1, 34.52], [3.82, 1.46, 34.55], [3.82, 0.1, 32.48], [1.9, 1.46, 32.47], [1.9, 0.11, 30.35], [3.82, 1.47, 30.42], [3.82, 0.12, 28.45], [1.9, 1.43, 28.16], [1.9, 0.14, 25.62], [3.82, 1.48, 26.21], [3.82, 2.82, 36.52], [1.89, 4.18, 36.74], [1.9, 2.82, 34.52], [3.82, 4.18, 34.55], [3.82, 2.82, 32.48], [1.9, 4.18, 32.47], [1.9, 2.81, 30.36], [3.82, 4.16, 30.42], [3.82, 2.8, 28.29], [1.9, 4.18, 28.3], [1.9, 2.89, 26.11], [3.82, 4.27, 26.41]], "largest_force_eV_per_A": 0.012}, "run_times": ["structure search with the learned potential PET-MAD and D3 (44 atoms): 77 s on 16 vCPUs (AMD EPYC).", "r²SCAN+rVV10 potentials and edges of a bulk crystal in our DFT code (2 atoms): 3 s on 16 vCPUs (AMD EPYC).", "HSE06 band edges of a bulk crystal in our DFT code (2 atoms): 8 s on 16 vCPUs (Intel Xeon).", "r²SCAN+rVV10 relaxation of a slab in our DFT code, 3 runs (20 to 44 atoms): 16 to 56 s each on 16 vCPUs (AMD EPYC, Intel Xeon).", "r²SCAN+rVV10 single point of a slab in our DFT code, 3 runs (20 to 44 atoms): 17 to 74 s each on 16 vCPUs (AMD EPYC, Intel Xeon)."]}